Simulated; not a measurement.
{"series": "N₂ molecules in amorphous InGaZnO₄ of low density (4.75 g/cm³)", "what_changes": "the site", "about": "These values are gathered from the members' own records, and the series may have further members that aren't given here. A pair of members is compared in the methods that have both. The methods disagree on it if two put it in opposite orders, each by more than any stated margin, and it's otherwise too close to tell if one is within that margin. Signs are counted likewise. A percentage is null where the mean size is within the margin. Agreement between methods doesn't show that they're right.", "quantities": [{"quantity": "the formation energy at charge 0, in eV", "methods_and_checks": ["Plane-wave PAW DFT in our DFT code, in periodic amorphous cells of about 72 metal atoms that a learned potential quenched and r²SCAN relaxed. r²SCAN found the structures, and the hybrids are single points there. DD-PBE0 has 1/ε∞ of exact exchange, and HISS is a double range-separated hybrid. Each site is an O that was chosen beside its cell's widest void. \"HSE06, relaxed\" is no single point, but has each structure converged again in HSE06. At each charge DFT relaxed starting structures about the site. Where a first round of those gave a form of the wanted sort, with an even number of electrons, a learned potential proposed more. The lowest form of that sort was taken, which needn't be the lowest in the cell. Where hops were searched, it then settled, step by step, into any lower minimum that it reaches with its charge kept, either over less than 0.2 eV or, if that minimum is no hop away, by a way no higher than its lowest hop. The film wasn't annealed about it. Only whole, neutral N₂ was searched. The first starts lay within about 3.5 Å of the chosen O, and were followed wherever they relaxed to. No dispersion correction was added, which would lower a molecule's energy in the film. Its turning and rattling are treated as harmonic vibrations, which is crude in a wide void. A formation energy counts from the free molecule at rest. A site that has no such form, as one that traps nothing, has no value. At 30 sites of ten such defects in three compositions, r²SCAN's search was repeated with up to twice the starts and other random shakes. Of their 55 forms, 51 kept their energy within 0.05 eV. The other four differed by 0.3 to 0.5 eV (20 to 35% of r²SCAN's mean gap), two each way, so a search can miss a lower form. In cells four times as large, relaxed again in r²SCAN at the lower cutoff and with no new search, 55 formation energies moved by 0.13 eV, and 39 levels by 0.12 (root mean squares; both about 9% of that gap). Those of charged added O, of two holes and of two trapped electrons moved by up to 0.5. At the same structures, 16 r²SCAN levels differed in VASP by 0.04 eV, and 47 formation energies by 0.08 (root mean squares; 3 and 6% of that gap). No energy or level of this defect in an amorphous film was compared with a measurement, so those and their trends with composition are unchecked."], "members": [{"member": "cell 1, site 89", "r²SCAN": -0.17, "HSE06": -0.03, "DD-PBE0": -0.03, "HISS": -0.05}, {"member": "cell 2, site 118", "r²SCAN": -0.28, "HSE06": -0.14, "DD-PBE0": -0.15, "HISS": -0.17, "HSE06, relaxed": -0.15}, {"member": "cell 3, site 98", "r²SCAN": -0.17, "HSE06": -0.04, "DD-PBE0": -0.04, "HISS": -0.06}, {"member": "cell 4, site 77", "r²SCAN": -0.2, "HSE06": -0.01, "DD-PBE0": -0.02, "HISS": -0.05}, {"member": "cell 5, site 95", "r²SCAN": -0.2, "HSE06": -0.11, "DD-PBE0": -0.11, "HISS": -0.13, "HSE06, relaxed": -0.12}, {"member": "cell 6, site 136", "r²SCAN": -0.23, "HSE06": -0.06, "DD-PBE0": -0.07, "HISS": -0.11}, {"member": "cell 7, site 146", "r²SCAN": -0.22, "HSE06": -0.12, "DD-PBE0": -0.11, "HISS": -0.13, "HSE06, relaxed": -0.13}, {"member": "cell 8, site 75", "r²SCAN": -0.21, "HSE06": -0.1, "DD-PBE0": -0.1, "HISS": -0.11}], "agreement": {"margin": 0.05, "all methods": {"on_each_member's_sign": {"agree": 5, "disagree": 0, "too_close_to_tell": 3}, "on_each_pair's_order": {"agree": 3, "disagree": 0, "too_close_to_tell": 25}}, "HSE06 against r²SCAN": {"on_each_member's_sign": {"agree": 5, "disagree": 0, "too_close_to_tell": 3}, "on_each_pair's_order": {"agree": 3, "disagree": 0, "too_close_to_tell": 25}, "mean_difference": 0.134, "mean_absolute_difference_as_percent_of_the_mean_size": 63.7, "mean_absolute_difference_in_changes_between_members_as_percent_of_their_mean_size": null}, "DD-PBE0 against r²SCAN": {"on_each_member's_sign": {"agree": 5, "disagree": 0, "too_close_to_tell": 3}, "on_each_pair's_order": {"agree": 3, "disagree": 0, "too_close_to_tell": 25}, "mean_difference": 0.131, "mean_absolute_difference_as_percent_of_the_mean_size": 62.5, "mean_absolute_difference_in_changes_between_members_as_percent_of_their_mean_size": null}, "HISS against r²SCAN": {"on_each_member's_sign": {"agree": 6, "disagree": 0, "too_close_to_tell": 2}, "on_each_pair's_order": {"agree": 5, "disagree": 0, "too_close_to_tell": 23}, "mean_difference": 0.109, "mean_absolute_difference_as_percent_of_the_mean_size": 51.8, "mean_absolute_difference_in_changes_between_members_as_percent_of_their_mean_size": null}, "HSE06, relaxed against r²SCAN": {"on_each_member's_sign": {"agree": 3, "disagree": 0}, "on_each_pair's_order": {"agree": 0, "disagree": 0, "too_close_to_tell": 3}, "mean_difference": 0.1, "mean_absolute_difference_as_percent_of_the_mean_size": 42.9, "mean_absolute_difference_in_changes_between_members_as_percent_of_their_mean_size": 62.5}}}]}